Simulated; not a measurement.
{"formula": "Ba4YCo3O12", "space_group": "C2/m", "property": "magnetic ground state among collinear orders", "method": {"name": "r²SCAN", "program": "dft", "known_error": "On oxides and halides that come out as metals without a U in our tests, it told rightly whether a magnet has a net moment or is an antiferromagnet in 25 of 44, and gave moments to 32 of 38 that have no magnetic order. Its competing phases and elements may have used any of our builds. Put on one zero, their energies agreed within 0.13 meV per atom in nine of ten, but about one magnetic run in fifty ended in another state."}, "notes": ["The moments are spins alone, and a site's is that within a sphere whose radius is about 0.4 of its atom's shortest bond.", "A label such as Co1 counts that element's sites, in the structure's order.", "Without a U, r²SCAN can turn an insulating oxide or halide with moments into a metal.", "r²SCAN can give a metal moments that are too large, or that the real one lacks, and can choose the wrong order."], "caution": "Some of these results are doubtful; see the notes after them.", "values": {"magnetic_order": "ferromagnetic", "kind_of_order_is_decided_in_this_method": false, "net_moment_μB_per_formula_unit": 4.0, "magnetisation_T": 0.17, "site_moments_μB": {"Co1": 0.89, "Co2": 1.0, "O1": 0.08, "O2": 0.04, "O3": 0.07, "O4": 0.06}, "spin_polarisation_at_fermi_level_percent": -100, "whole_band_gap_of_the_insulating_spin_eV": 2.1, "list_of_orders": [{"order": "parallel spins", "energy_meV_per_magnetic_atom": 0}, {"order": "spins opposed in none of the Co1–Co2 pairs at 2.45 Å and 1/3 of the Co2–Co2 pairs at 5.59 Å", "energy_meV_per_magnetic_atom": 1.4}, {"order": "spins opposed in none of the Co1–Co2 pairs at 2.45 Å and 2/3 of the Co2–Co2 pairs at 5.59 Å", "energy_meV_per_magnetic_atom": 3.2}, {"order": "spins opposed in all of the Co1–Co2 pairs at 2.45 Å and none of the Co2–Co2 pairs at 5.59 Å", "energy_meV_per_magnetic_atom": 51}]}, "structure": {"cell": {"a": 9.964, "b": 5.749, "c": 9.98, "beta": 109.61}, "sites": [["Ba", "4i", 0.1292, 0, 0.3875], ["Ba", "4i", 0.2861, 0, 0.8585], ["Y", "2a", 0, 0, 0], ["Co", "2d", 0, 0.5, 0.5], ["Co", "4i", 0.4138, 0, 0.2392], ["O", "4i", 0.2252, 0, 0.1362], ["O", "4i", 0.3972, 0, 0.626], ["O", "8j", 0.0448, 0.269, 0.8647], ["O", "8j", 0.113, 0.2839, 0.6247]], "relaxed_in": "r²SCAN", "starting_structure": "a guess, made by putting other elements into another crystal's structure, and relaxing or resizing it with learned potentials"}, "ground_state": {"method": "r²SCAN", "program": "dft", "energy_above_hull_meV_per_atom": 5}, "notes_on_the_results": {"notes": ["By their coarse meshes of k-points, the list's energies can be several meV off.", "The polarisation is averaged over about 0.1 eV, and is negative since it favours the minority spin.", "The crystal's structure is within 0.1 Å of space group R-3m.", "The magnetic order is undecided, since the lowest states are too close to rank with confidence. One of them has opposed spins and no net moment, and the values are for another.", "This is the lowest state found from 21 collinear starts. The list's distances and energies, per Co, are from rougher runs with fewer k-points, on the structure relaxed from parallel spins. With the two compared states relaxed and with the full k-points, the best other state lies 0.4 meV per Co higher. The list leaves out further states, from +7.5 up.", "It is a half-metal, with its gap in the majority spin."]}}